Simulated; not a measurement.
{"formula": "La3BC3", "space_group": "Cmcm", "property": "band gap", "method": {"name": "HSE06, without phonons or spin–orbit coupling, but for the values that name the coupling", "program": "dft", "known_error": "In our tests on 27 semiconductors to which it gave under 1 eV, HSE06 missed the measured gap by 0.2 eV on average."}, "notes": ["The change that spin–orbit coupling makes to the gap is from HSE06 made self-consistent with it.", "Coordinates of k are in the reciprocal axes of the conventional cell."], "caution": "Some of these results are doubtful; see the notes after them.", "structure": {"cell": {"a": 5.536, "b": 5.822, "c": 16.04}, "sites": [["La", "4c", 0, 0.1102, 0.25], ["La", "8f", 0, 0.3957, 0.5967], ["B", "4a", 0, 0, 0], ["C", "4c", 0, 0.6735, 0.25], ["C", "8f", 0, 0.1299, 0.0775]], "relaxed_in": "r²SCAN", "starting_structure": "a guess, made by putting other elements into another crystal's structure, and relaxing or resizing it with learned potentials"}, "values": {"band_gap_eV": 0.23, "gap_type": "direct", "valence_top_at": "zone-boundary point k = (0, 1, 0)", "conduction_bottom_at": "zone-boundary point k = (0, 1, 0)", "least_direct_gap_eV": 0.23, "band_gap_with_spin_orbit_eV": 0.23, "least_direct_gap_with_spin_orbit_eV": 0.23}, "ground_state": {"method": "r²SCAN", "program": "dft", "energy_above_hull_meV_per_atom": 37, "band_gap_eV": 0.0, "magnetic_order": "none"}, "notes_on_the_results": {"notes": ["In so narrow a gap the coupling may have inverted the bands, which this calculation doesn't check.", "The remaining notes are on the crystal's structure and ground state.", "The crystal's relaxation moved far from the starting structure.", "The ground state's bands, in r²SCAN, touch or overlap only slightly, and that functional can close a real gap."]}, "run_times": {"this_property": ["HSE06 single point with band energies, 8 runs (14 atoms): from 10 s (15 k-points, bands at 5 k-points) to 40 s (98 k-points, bands at 5 k-points) on 16 vCPUs (AMD EPYC), summing to 2.9 min.", "r²SCAN+SOC single point with band energies (14 atoms, 98 k-points, with a search for the band edges over many further k-points): 29 s on 16 vCPUs (AMD EPYC).", "HSE06+SOC single point with band energies, 2 runs (14 atoms, 36 k-points): 2.0 min (bands at 2 k-points) and 2.3 min (bands at 4 k-points) on 16 vCPUs (AMD EPYC).", "Together these used 2.1 vCPU-hours."]}}